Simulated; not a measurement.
{"formula": "AgBS2", "space_group": "R3c", "property": "orbital make-up of the electronic states", "method": {"name": "r²SCAN, with Löwdin's projections of the states", "program": "our DFT code", "known_error": "In our tests on 61 crystals, our DFT code and VASP agreed within 0.05 eV on a centre and 1 point on a share nine times in ten, but another choice of orbitals often changes a share by 10 to 60% of itself, and typically moves a centre by 0.1 eV, or by 0.3 for an early metal's d and 0.7 for a metal's p."}, "notes": ["Our DFT code projects the states on free atoms' orbitals, made orthogonal by Löwdin's method, and our own script averages over energy, so counts and shares are approximate.", "A shell's centre is the mean energy of the middle 80% of its filled states, over all its element's atoms, and its marks are the means around their 10% and 90% points. Its count includes its share of the bonds, so a formally empty shell has one too.", "Energies are from the valence-band top, and states are counted down to −12 eV, or −17 for B 2p and S 3p. A shell may have gaps between its marks, so its centre is a mean and needn't be a level. Weight in a distant band can pull a mark far out, and the centre too.", "The shares of the highest filled and the lowest empty state are means over any states that are degenerate with them. Those within 0.3 eV can differ, since a flatter band nearby can outweigh that state.", "The rest of the states lies in shells that aren't named, such as most elements' outer s, or in no orbital, as between the atoms. Most metals' empty p shells aren't projected on, so their neighbours' counts and shares take in part of that weight.", "The remaining notes are on the crystal's structure and ground state.", "r²SCAN puts Cu's and Ag's filled d levels too high, so such a compound's gap is typically 0.6 to 1.1 eV too narrow, and can close."], "caution": "The crystal's structure or ground state is in some doubt; see the notes after the results.", "values": {"filled_shells": {"Ag 4d": {"electrons_per_atom": 9.9, "centre_eV": -2.95, "lower_mark_eV": -4.3, "upper_mark_eV": -1.5}, "B 2p": {"electrons_per_atom": 2.3, "centre_eV": null, "lower_mark_eV": null, "upper_mark_eV": -2.2}, "S 3p": {"electrons_per_atom": 4.5, "centre_eV": -3.43, "lower_mark_eV": -6.8, "upper_mark_eV": -0.9}}, "shares_within_0.3_eV_of_the_valence_band_top_percent": {"S 3p": 61, "Ag 4d": 31, "B 2p": 4, "the rest": 5}, "shares_within_0.3_eV_of_the_conduction_band_bottom_percent": {"B 2p": 58, "S 3p": 19, "Ag 4d": 2, "the rest": 21}, "shares_of_the_highest_filled_state_percent": {"S 3p": 64, "Ag 4d": 30, "B 2p": 3, "the rest": 4}, "shares_of_the_lowest_empty_state_percent": {"B 2p": 55, "S 3p": 15, "Ag 4d": 2, "the rest": 29}}, "structure": {"cell": {"a": 15.517, "c": 7.322}, "sites": [["Ag", "18b", 0.0131, 0.4686, 0], ["B", "18b", 0.021, 0.1208, 0.6265], ["S", "18b", 0.0429, 0.2461, 0.6417], ["S", "18b", 0.131, 0.0229, 0.1217]], "relaxed_in": "r²SCAN", "starting_structure": "a guess, made by putting other elements into another crystal's structure, and relaxing or resizing it with learned potentials"}, "ground_state": {"method": "r²SCAN", "program": "our DFT code", "energy_above_hull_meV_per_atom": 0, "magnetic_order": "none"}, "notes_on_the_results": {"notes": ["Part of B 2p lies far down, among the s bands, which pull its lower mark down to −13.8 eV, and can pull its centre too, which comes out at −6.77 eV, so neither is given as a value.", "The remaining notes are on the crystal's structure and ground state.", "Only estimates put some other structures of this formula higher, so one may still be lower. They rest partly on stored DFT results in our DFT code's r²SCAN+rVV10, shifted by a fit to the scale of our DFT code's r²SCAN, and partly on a structure that a learned potential relaxed, and DFT didn't."]}, "run_times": {"this_property": ["Our DFT code, r²SCAN single point with density of states (24 atoms, 4×4×4 k-mesh, 9×9×9 k-mesh for the density of states): 80 s on 16 vCPUs (AMD EPYC)."]}}